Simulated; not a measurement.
{"formula": "Mg2WB6", "space_group": "P6/mmm", "property": "orbital make-up of the electronic states", "method": {"name": "r²SCAN, with Löwdin's projections of the states", "program": "our DFT code", "known_error": "In our tests on 61 crystals, our DFT code and VASP agreed within 0.05 eV on a centre and 1 point on a share nine times in ten, but another choice of orbitals often changes a share by 10 to 60% of itself, and typically moves a centre by 0.1 eV, or by 0.3 for an early metal's d and 0.7 for a metal's p."}, "notes": ["Our DFT code projects the states on free atoms' orbitals, made orthogonal by Löwdin's method, and our own script averages over energy, so counts and shares are approximate.", "A shell's centre is the mean energy of the middle 80% of its filled states, over all its element's atoms, and its marks are the means around their 10% and 90% points. Its count includes its share of the bonds, so a formally empty shell has one too.", "Energies are from the Fermi level, and states are counted down to −17 eV. A shell may have gaps between its marks, so its centre is a mean and needn't be a level. Weight in a distant band can pull a mark far out, and the centre too.", "Densities of states are of both spins, and are converged to about 5%, except beside narrow peaks and in dips. Those at the Fermi level are averaged over about 0.1 eV, so beside a steep edge they take in its tail.", "The rest of the states lies in shells that aren't named, such as most elements' outer s, or in no orbital, as between the atoms. Most metals' empty p shells aren't projected on, so their neighbours' counts and shares take in part of that weight.", "These states are calculated without spin–orbit coupling, which would split W 5d."], "values": {"filled_shells": {"W 5d": {"electrons_per_atom": 4.8, "centre_eV": -3.97, "lower_mark_eV": -9.1, "upper_mark_eV": -0.7}, "B 2p": {"electrons_per_atom": 2.8, "centre_eV": -5.07, "lower_mark_eV": -10.1, "upper_mark_eV": -1.7}}, "states_at_the_fermi_level_per_eV_per_atom": 0.16, "mean_states_per_eV_per_atom_in_ranges_from_the_fermi_level": {"−1.5 to 0 eV": 0.19, "−0.3 to 0 eV": 0.13, "0 to 0.3 eV": 0.17, "0 to 1.5 eV": 0.16}, "shares_at_the_fermi_level_percent": {"W 5d": 51, "B 2p": 42, "the rest": 7}, "states_at_the_fermi_level_per_eV_per_atom_of_its_element": {"W 5d": 0.71, "B 2p": 0.098}}, "structure": {"cell": {"a": 5.294, "c": 3.316}, "sites": [["Mg", "2c", "1/3", "2/3", 0], ["W", "1a", 0, 0, 0], ["B", "6k", 0.3291, 0, 0.5]], "relaxed_in": "r²SCAN", "starting_structure": "a guess, made by putting other elements into another crystal's structure, and relaxing or resizing it with learned potentials"}, "ground_state": {"method": "r²SCAN", "program": "our DFT code", "energy_above_hull_meV_per_atom": 0, "magnetic_order": "none"}, "notes_on_the_results": {"notes": ["Within 1.5 eV of the Fermi level the density of states, per eV and atom and averaged over about 0.1 eV, is highest (0.23) at −1.00 eV. It stays above half of that from −1.78 to +1.43 eV, which reaches beyond those 1.5 eV. Within 1.5 eV of the Fermi level it is lowest (0.067) at the upper end of that range."]}, "run_times": {"this_property": ["Our DFT code, r²SCAN single point with density of states (9 atoms, 704 k-points, 3,920-point k-mesh for the density of states): 19 s on 4 vCPUs (AMD EPYC)."]}}